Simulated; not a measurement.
{"material": "Fm-3m LaBi(100) on Pbca ZnAs(100)", "family": "metals on semiconductors and insulators", "design": {"substrate": "ZnAs", "film": "LaBi", "fit": 1}, "method": "One abrupt interface between two stoichiometric slabs in vacuum, at 0 K, with the film strained to the substrate. Indices are on the axes of each space group's standard setting. Each crystal was relaxed beforehand in r²SCAN+rVV10 in VASP. The learned potential PET-MAD ranked its faces and endings, and with D3 chose the arrangement, and but for magnetic metals and some other magnets set the film's thinning and inner displacements and each slab's far face, which DFT holds as they are. r²SCAN+rVV10 in our DFT code (PAW, 480 eV, dipole correction) relaxed up to 6 Å on each side of the interface, and the same atoms of each slab alone, for up to three pairs of endings. The values are those of the pair with the highest work of separation less the cost of its two cuts, which is the potential's less what the bare slabs gain in DFT. Band edges are those of the unstrained bulk crystals in HSE06, plus any spin–orbit shift, lined up by the atoms' potentials in each slab's middle, and followed to the interface along any field there. The spin–orbit shifts of ZnAs are from r²SCAN in VASP.", "check_against_measurements": {"summary": "The barriers were compared with published measurements on 249 pairs, whatever face was measured and with a pair's two barriers related by its measured gap, and were 0.45 eV off for electrons and 0.53 for holes (root mean square), with the largest misses on wide gaps. Their differences between two substrates under one metal beat predicting none, though for electrons only narrowly without the gaps of over 5 eV, but those between two metals on one substrate didn't: they were 0.44 eV off against 0.38, though 70% of those measured at 0.2 eV or more had the right sign. The works were compared with those of 62 pairs, mostly from liquid drops on ceramics or glass and then raised by 28% (the median by which the solid metals' calculated surface energies exceed their liquids' measured surface tensions), and were 0.76 J/m² too high on average, most of all on nitrides, SiC and diamond, and their differences were worse than predicting none (1.04 against 0.54 J/m²). The dipole is unchecked. Where two metals' barriers were calculated to differ by 0.65 eV or more, the measured difference was typically a third of that, so a ranking of metals is the calculation's, and may not hold in real contacts. The 25 electron barriers that were calculated at 0.6 eV or less, with 1.5 eV or more for holes, were 0.5 eV too low on average. About a fifth of the library was added after this comparison: most of its magnets, ordered alloys and semimetals, every crystal of over 24 atoms, and those with Pr, Nd or a noble gas. Eleven electron barriers with those metals, seven of them Cr's, were then 0.77 eV off, or 0.43 without Cr on BN, which was 2.2 eV too low. Three more were stopped unfinished.", "properties": {"electron barrier": {"bar": "missed, with an error in a change of substrate of 0.63 eV, against a bar of 0.40 and 1.31 for predicting no change", "least_change_taken_as_resolved": "0.65 eV"}, "hole barrier": {"bar": "missed, with an error in a change of substrate of 0.80 eV, against a bar of 0.40 and 1.71 for predicting no change", "least_change_taken_as_resolved": "0.8 eV"}}, "failed": {"a barrier's change between two metals on one substrate": "an error of 0.44 eV, against a bar of 0.40 and 0.38 for predicting no change", "work of separation": "an error in a change of 1.04 J/m², against a bar of 0.45 and 0.54 for predicting no change"}}, "known_limit": "Against measurements of liquid metals on crystals with a gap, this method's works of separation did worse than predicting no change. They are those of ideal, clean faces, and can be many times the measured ones, above all on diamond, SiC and nitrides.", "warnings": ["Nothing tests how far the two crystals would react in time, or whether this interface could be grown. Other faces, endings or oxygen contents can give very different values."], "caution": "Some of these results are doubtful; see the notes after them.", "substrate": {"formula": "ZnAs", "space_group": "Pbca", "lattice_lengths_A": [5.661, 7.215, 7.531], "face": "(100)", "cells_in_the_ending": 1, "outer_planes_before_relaxing": "As₂, Zn₂ at 0.6 Å, Zn₂ at 1.0 Å, As₂ at 1.6 Å", "on_the_relaxed_bare_face": "each element's outermost atom lies at a depth of 0.0 Å for As and 1.1 Å for Zn", "hse06_gap_eV": 0.91, "r2scan_rvv10_gap_without_spin_orbit_coupling_eV": 0.78, "spin_orbit_coupling_included": true, "bare_ionisation_energy_eV": 5.19, "bare_electron_affinity_eV": 4.28}, "film": {"formula": "LaBi", "space_group": "Fm-3m", "lattice_lengths_A": [6.63, 6.63, 6.63], "face": "(100)", "cells_in_the_ending": 1, "outer_planes_before_relaxing": "LaBi, LaBi at 3.3 Å", "on_the_relaxed_bare_face": "each element's outermost atom lies at a depth of 0.0 Å for Bi and 0.2 Å for La", "note": "The lattice lengths are the unstrained crystal's, and the bare levels the strained film's.", "bare_work_function_eV": 3.78}, "fit": "5 cells of LaBi(100) on 2 of ZnAs(100), with [031] along [011], in 108.7 Å² and 168 atoms; the film is strained by +1.6% and −2.7% in the plane and +0.3% along its normal", "values": {"electron_barrier_eV": 0.53, "hole_barrier_eV": 0.37, "work_of_separation_J_per_m2": 0.66, "shortest_distance_across_A": 2.76, "interface_dipole_eV": -1.04}, "standard_errors": {"electron_barrier_eV": 0.1, "hole_barrier_eV": 0.1, "interface_dipole_eV": 0.1}, "definitions": {"electron_barrier_eV": "The substrate's conduction edge less the Fermi level.", "hole_barrier_eV": "The Fermi level less the substrate's valence edge.", "work_of_separation_J_per_m2": "The energy to part the interface into two relaxed slabs, with the film still strained.", "shortest_distance_across_A": "The shortest distance between an atom of the substrate and one of the film.", "interface_dipole_eV": "How far joining raises the film's levels against the substrate's, from where a common vacuum level puts them.", "standard_errors": "Rough allowances for tied endings, a field in a slab, charge in r²SCAN's bands or a semimetal's gap on the k-mesh. They aren't statistical, and leave out the method's own error."}, "search": ["the learned potential PET-MAD, with D3's dispersion, relaxed 32 placings, and has a work of separation of 0.80 J/m² for this one", "ZnAs ends, before relaxing and in one cell of its face, in As₂, Zn₂ at 0.6 Å, Zn₂ at 1.0 Å, As₂ at 1.6 Å", "LaBi ends, before relaxing and in one cell of its face, in LaBi, LaBi at 3.3 Å"], "other_endings": [], "bonding": "shortest distance across 2.76 Å (Bi–As, the film's atom first); contacts within 1.17 times their covalent radii and 0.7 Å of both atoms' shortest: Bi–As 1.8 per nm² at 2.76–3.12 Å, La–As 5.5 per nm² at 2.87–3.60 Å, Bi–Zn 2.8 per nm² at 3.04–3.14 Å, La–Zn 5.5 per nm² at 3.24–3.84 Å", "structure": {"cell_A": [[7.215, 7.531, 0.0], [-7.215, 7.531, 0.0], [0.0, 0.0, 48.0]], "symbols": "As As Zn Zn Zn Zn As As As As Zn Zn Zn Zn As As As As Zn Zn Zn Zn As As As As Zn Zn Zn Zn As As As As Zn Zn Zn Zn As As As As Zn Zn Zn Zn As As As As Zn Zn Zn Zn As As As As Zn Zn Zn Zn As As As As Zn Zn Zn Zn As As As As Zn Zn Zn Zn As As As As Zn Zn Zn Zn As As As As Zn Zn Zn Zn As As As As Zn Zn Zn Zn As As As As Zn Zn Zn Zn As As As As Zn Zn Zn Zn As As As As Zn Zn Zn Zn As As La Bi La Bi La Bi La Bi La Bi La Bi La Bi La Bi La Bi La Bi La Bi La Bi La Bi La Bi La Bi La Bi La Bi La Bi La Bi La Bi", "substrate_atoms": 128, "positions_from_the_learned_potential_A": [[4.18, 4.56, 7.09], [-0.57, 8.33, 7.1], [0.92, 2.31, 8.2], [2.69, 6.08, 8.19], [-1.1, 12.46, 8.5], [-2.5, 8.69, 8.51], [-4.06, 10.62, 8.77], [0.46, 6.85, 8.77], [4.13, 6.82, 10.15], [-0.52, 10.59, 10.15], [0.83, 0.99, 10.78], [2.78, 4.75, 10.78], [-0.83, 14.05, 11.11], [-2.77, 10.29, 11.11], [-4.14, 8.31, 11.74], [0.54, 4.55, 11.74], [4.14, 4.53, 12.98], [-0.53, 8.3, 12.98], [0.84, 2.76, 13.54], [2.77, 6.53, 13.54], [-0.84, 12.3, 13.98], [-2.77, 8.54, 13.98], [-4.14, 10.53, 14.54], [0.53, 6.77, 14.54], [4.14, 6.77, 15.81], [-0.53, 10.53, 15.81], [0.84, 1.0, 16.37], [2.77, 4.77, 16.37], [-0.84, 14.06, 16.81], [-2.77, 10.29, 16.81], [-4.14, 8.3, 17.37], [0.53, 4.53, 17.37], [4.14, 4.53, 18.64], [-0.53, 8.3, 18.64], [0.84, 2.76, 19.2], [2.77, 6.53, 19.2], [-0.84, 12.3, 19.64], [-2.77, 8.54, 19.64], [-4.14, 10.53, 20.2], [0.53, 6.77, 20.2], [4.14, 6.77, 21.47], [-0.53, 10.53, 21.47], [0.84, 1.0, 22.03], [2.77, 4.77, 22.03], [-0.84, 14.06, 22.47], [-2.77, 10.29, 22.47], [-4.14, 8.3, 23.03], [0.53, 4.53, 23.03], [4.12, 4.6, 24.24], [-0.5, 8.27, 24.32], [0.76, 2.76, 24.83], [2.7, 6.58, 24.89], [-0.87, 12.24, 25.25], [-2.75, 8.5, 25.25], [-4.18, 10.56, 25.71], [0.48, 6.78, 25.98], [4.25, 6.83, 27.19], [-0.49, 10.48, 27.08], [0.73, 1.01, 27.43], [2.71, 4.92, 27.3], [-0.67, 14.17, 28.23], [-2.76, 10.06, 27.67], [-4.4, 8.65, 28.66], [0.66, 4.58, 28.55], [-3.04, 4.56, 7.09], [-0.57, 0.8, 7.1], [0.92, 9.84, 8.2], [-4.52, 6.08, 8.19], [-1.1, 4.93, 8.5], [4.72, 8.69, 8.51], [3.15, 10.62, 8.77], [0.46, 14.38, 8.77], [-3.09, 6.82, 10.15], [-0.52, 3.06, 10.15], [0.83, 8.52, 10.78], [-4.43, 4.75, 10.78], [-0.83, 6.52, 11.11], [4.44, 10.29, 11.11], [3.08, 8.31, 11.74], [0.54, 12.08, 11.74], [-3.07, 4.53, 12.98], [-0.53, 0.76, 12.98], [0.84, 10.29, 13.54], [-4.44, 6.53, 13.54], [-0.84, 4.77, 13.98], [4.44, 8.54, 13.98], [3.07, 10.53, 14.54], [0.53, 14.3, 14.54], [-3.07, 6.77, 15.81], [-0.53, 3.0, 15.81], [0.84, 8.54, 16.37], [-4.44, 4.77, 16.37], [-0.84, 6.53, 16.81], [4.44, 10.29, 16.81], [3.07, 8.3, 17.37], [0.53, 12.06, 17.37], [-3.07, 4.53, 18.64], [-0.53, 0.76, 18.64], [0.84, 10.29, 19.2], [-4.44, 6.53, 19.2], [-0.84, 4.77, 19.64], [4.44, 8.54, 19.64], [3.07, 10.53, 20.2], [0.53, 14.3, 20.2], [-3.07, 6.77, 21.47], [-0.53, 3.0, 21.47], [0.84, 8.54, 22.03], [-4.44, 4.77, 22.03], [-0.84, 6.53, 22.47], [4.44, 10.29, 22.47], [3.07, 8.3, 23.03], [0.53, 12.06, 23.03], [-3.08, 4.53, 24.3], [-0.53, 0.74, 24.3], [0.86, 10.28, 24.84], [-4.44, 6.51, 24.84], [-0.87, 4.88, 25.24], [4.45, 8.53, 25.27], [3.09, 10.54, 25.88], [0.53, 14.21, 25.8], [-3.21, 6.87, 27.31], [-0.57, 3.07, 27.16], [0.62, 8.41, 27.96], [-4.57, 4.85, 27.61], [-1.11, 6.38, 28.51], [-2.8, 3.01, 28.2], [3.08, 8.41, 28.66], [0.51, 12.02, 28.72], [-0.41, 9.04, 40.77], [-3.3, 7.53, 40.91], [-1.86, 12.05, 37.61], [-0.42, 9.03, 37.56], [-0.41, 9.03, 34.21], [-1.84, 12.07, 34.19], [-1.64, 12.04, 30.82], [-0.41, 8.82, 30.7], [3.92, 7.54, 40.77], [1.03, 6.03, 40.91], [2.47, 10.54, 37.61], [3.91, 7.53, 37.56], [3.91, 7.58, 34.3], [2.44, 10.55, 34.22], [2.34, 10.62, 30.87], [4.15, 7.57, 31.04], [-1.86, 4.52, 40.77], [2.47, 10.55, 40.91], [-3.3, 7.53, 37.61], [-1.86, 4.52, 37.56], [-1.86, 4.5, 34.22], [-3.29, 7.53, 34.34], [-3.28, 7.51, 31.08], [-2.01, 4.5, 30.84], [2.47, 3.02, 40.77], [-0.41, 1.51, 40.91], [1.03, 6.02, 37.61], [2.47, 3.01, 37.56], [2.47, 3.01, 34.34], [1.02, 6.03, 34.26], [1.18, 6.0, 30.98], [2.71, 3.12, 31.21], [1.03, 13.56, 40.77], [-1.86, 12.05, 40.91], [-0.41, 1.5, 37.61], [1.03, 13.55, 37.56], [1.02, 13.58, 34.34], [-0.42, 1.54, 34.18], [-0.13, 1.75, 30.45], [1.02, 13.82, 31.22]], "relaxed_positions_A": [[4.18, 4.56, 7.09], [-0.57, 8.33, 7.1], [0.92, 2.31, 8.2], [2.69, 6.08, 8.19], [-1.1, 12.46, 8.5], [-2.5, 8.69, 8.51], [-4.06, 10.62, 8.77], [0.46, 6.85, 8.77], [4.13, 6.82, 10.15], [-0.52, 10.59, 10.15], [0.83, 0.99, 10.78], [2.78, 4.75, 10.78], [-0.83, 14.05, 11.11], [-2.77, 10.29, 11.11], [-4.14, 8.31, 11.74], [0.54, 4.55, 11.74], [4.14, 4.53, 12.98], [-0.53, 8.3, 12.98], [0.84, 2.76, 13.54], [2.77, 6.53, 13.54], [-0.84, 12.3, 13.98], [-2.77, 8.54, 13.98], [-4.14, 10.53, 14.54], [0.53, 6.77, 14.54], [4.14, 6.77, 15.81], [-0.53, 10.53, 15.81], [0.84, 1.0, 16.37], [2.77, 4.77, 16.37], [-0.84, 14.06, 16.81], [-2.77, 10.29, 16.81], [-4.14, 8.3, 17.37], [0.53, 4.53, 17.37], [4.14, 4.53, 18.64], [-0.53, 8.3, 18.64], [0.84, 2.76, 19.2], [2.77, 6.53, 19.2], [-0.84, 12.3, 19.64], [-2.77, 8.54, 19.64], [-4.14, 10.53, 20.2], [0.53, 6.77, 20.2], [4.14, 6.77, 21.47], [-0.53, 10.53, 21.47], [0.84, 1.0, 22.03], [2.77, 4.77, 22.03], [-0.84, 14.06, 22.47], [-2.77, 10.29, 22.47], [-4.14, 8.3, 23.03], [0.53, 4.53, 23.03], [4.15, 4.58, 24.24], [-0.53, 8.28, 24.3], [0.76, 2.77, 24.85], [2.74, 6.56, 24.91], [-0.86, 12.3, 25.32], [-2.77, 8.48, 25.29], [-4.18, 10.55, 25.72], [0.5, 6.8, 25.94], [4.29, 6.82, 27.19], [-0.54, 10.49, 27.14], [0.64, 0.94, 27.6], [2.7, 4.94, 27.31], [-0.72, 14.3, 28.61], [-2.82, 10.14, 27.78], [-4.39, 8.57, 28.66], [0.67, 4.54, 28.57], [-3.04, 4.56, 7.09], [-0.57, 0.8, 7.1], [0.92, 9.84, 8.2], [-4.52, 6.08, 8.19], [-1.1, 4.93, 8.5], [4.72, 8.69, 8.51], [3.15, 10.62, 8.77], [0.46, 14.38, 8.77], [-3.09, 6.82, 10.15], [-0.52, 3.06, 10.15], [0.83, 8.52, 10.78], [-4.43, 4.75, 10.78], [-0.83, 6.52, 11.11], [4.44, 10.29, 11.11], [3.08, 8.31, 11.74], [0.54, 12.08, 11.74], [-3.07, 4.53, 12.98], [-0.53, 0.76, 12.98], [0.84, 10.29, 13.54], [-4.44, 6.53, 13.54], [-0.84, 4.77, 13.98], [4.44, 8.54, 13.98], [3.07, 10.53, 14.54], [0.53, 14.3, 14.54], [-3.07, 6.77, 15.81], [-0.53, 3.0, 15.81], [0.84, 8.54, 16.37], [-4.44, 4.77, 16.37], [-0.84, 6.53, 16.81], [4.44, 10.29, 16.81], [3.07, 8.3, 17.37], [0.53, 12.06, 17.37], [-3.07, 4.53, 18.64], [-0.53, 0.76, 18.64], [0.84, 10.29, 19.2], [-4.44, 6.53, 19.2], [-0.84, 4.77, 19.64], [4.44, 8.54, 19.64], [3.07, 10.53, 20.2], [0.53, 14.3, 20.2], [-3.07, 6.77, 21.47], [-0.53, 3.0, 21.47], [0.84, 8.54, 22.03], [-4.44, 4.77, 22.03], [-0.84, 6.53, 22.47], [4.44, 10.29, 22.47], [3.07, 8.3, 23.03], [0.53, 12.06, 23.03], [-3.09, 4.52, 24.31], [-0.53, 0.75, 24.28], [0.8, 10.3, 24.87], [-4.48, 6.5, 24.82], [-0.87, 4.87, 25.29], [4.45, 8.52, 25.29], [3.06, 10.53, 25.88], [0.53, 14.26, 25.82], [-3.19, 6.84, 27.28], [-0.58, 3.08, 27.14], [0.59, 8.4, 27.94], [-4.63, 4.88, 27.56], [-1.1, 6.3, 28.46], [-2.77, 2.94, 28.24], [3.05, 8.37, 28.64], [0.5, 12.03, 28.74], [-0.41, 9.04, 40.83], [-3.3, 7.53, 40.96], [-1.85, 12.05, 37.66], [-0.41, 9.04, 37.61], [-0.4, 9.01, 34.28], [-1.84, 12.06, 34.3], [-1.59, 11.98, 30.97], [-0.36, 8.82, 30.8], [3.92, 7.54, 40.83], [1.03, 6.03, 40.96], [2.48, 10.54, 37.66], [3.92, 7.53, 37.61], [3.92, 7.57, 34.34], [2.46, 10.54, 34.3], [2.36, 10.63, 30.96], [4.17, 7.54, 31.02], [-1.85, 4.52, 40.83], [2.48, 10.55, 40.96], [-3.3, 7.53, 37.66], [-1.86, 4.52, 37.61], [-1.85, 4.49, 34.27], [-3.26, 7.52, 34.41], [-3.25, 7.5, 31.12], [-1.98, 4.46, 30.85], [2.48, 3.02, 40.83], [-0.41, 1.51, 40.96], [1.03, 6.02, 37.66], [2.47, 3.01, 37.61], [2.49, 3.0, 34.35], [1.03, 6.01, 34.32], [1.17, 5.96, 31.01], [2.78, 3.12, 31.18], [1.03, 13.56, 40.83], [-1.85, 12.05, 40.96], [-0.41, 1.5, 37.66], [1.03, 13.55, 37.61], [1.02, 13.58, 34.39], [-0.42, 1.53, 34.24], [-0.08, 1.68, 30.67], [1.13, 13.72, 31.28]], "largest_force_eV_per_A": 0.052}, "notes_on_the_results": {"warnings": ["LaBi has few states at its Fermi level, which its faces, strain or doping can therefore move, and it's calculated without spin–orbit coupling. On this k-mesh its slab shows a gap of 0.19 eV, within which that level is unsure, and the standard errors allow half of it.", "The comparison with measurements had no search of the whole zone, and took every spin–orbit shift from r²SCAN, so it doesn't test how the edges of ZnAs are found here."]}, "run_times": ["structure search with the learned potential PET-MAD and D3 (168 atoms): 297 s on 16 vCPUs (AMD EPYC).", "r²SCAN+rVV10 potentials and edges of a bulk crystal in our DFT code (16 atoms): 7 s on 16 vCPUs (AMD EPYC).", "HSE06 band edges of a bulk crystal in our DFT code (16 atoms): 13 s on 16 vCPUs (AMD EPYC).", "r²SCAN+rVV10 relaxation of a slab in our DFT code, 3 runs (40 to 168 atoms): 29 to 495 s each on 16 vCPUs (AMD EPYC, Intel Xeon).", "r²SCAN+rVV10 single point of a slab in our DFT code (168 atoms): 242 s on 60 vCPUs (AMD EPYC).", "r²SCAN+rVV10 single point of a slab in our DFT code, 2 runs (40 to 128 atoms): 61 to 304 s each on 16 vCPUs (AMD EPYC).", "HSE06 band edges of ZnAs, at listed points and over the zone, in our DFT code (16 atoms): 15 s on 16 vCPUs (AMD EPYC)."]}